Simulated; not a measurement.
{"series": "Single impacts of Ar on a monolayer of WS₂, along the normal, aimed at a point 0.1 Å from the highest atom, which is S", "what_changes": "the impact's energy", "about": "These values are gathered from the members' own records, and the series may have further members that aren't given here. A pair of members is compared in the methods that have both. The methods disagree on it if two put it in opposite orders, each by more than any stated margin, and it's otherwise too close to tell if one is within that margin. Signs are counted likewise. A percentage is null where the mean size is within the margin. Agreement between methods doesn't show that they're right.", "quantities": [{"quantity": "the share of its energy that the projectile takes away, in %", "methods_and_checks": ["Each value is from one trajectory of a neutral atom into a slab at rest, by Born–Oppenheimer dynamics in VASP in the functional that is named. It hasn't been checked against measurements. The periodic cells are small, which can change what leaves and the damage. Such cells were tested against much larger ones with Ar, on a learned potential. Where either cell lost an atom off its top, both lost as many in about 70%. The counts of broken bonds differed by 28% of their mean. Bonds are judged by distance."], "members": [{"member": "15 eV", "note": "In r²SCAN: The Ar is reflected, and keeps 4.63 eV (30.9% of its energy). Nothing else leaves within 406 fs. No bond is left broken or new.", "r²SCAN": 30.9}, {"member": "25 eV", "note": "In r²SCAN: The Ar is reflected, and keeps 0.67 eV (2.7% of its energy). Knocked out through the back: S₂. Once relaxed, atoms of the slab that have moved by over 1 Å: none. The furthest move is 0.16 Å. Bonds between its remaining atoms that are broken: none. New ones: 3 W–W (2.83 to 2.84 Å). Its own record lists a doubt.", "r²SCAN": 2.7}, {"member": "35 eV", "note": "In r²SCAN: The Ar is reflected, and keeps 0.68 eV (1.9% of its energy). Knocked out through the back: S and S. Once relaxed, atoms of the slab that have moved by over 1 Å: none. The furthest move is 0.16 Å. Bonds between its remaining atoms that are broken: none. New ones: 3 W–W (2.83 to 2.84 Å). Its own record lists a doubt.", "r²SCAN": 1.9}, {"member": "50 eV", "note": "In r²SCAN: The Ar is reflected, and keeps 0.73 eV (1.5% of its energy). Knocked out through the back: S. Once relaxed, atoms of the slab that have moved by over 1 Å: 1 S (it began level with the host's top). The furthest move is 5.90 Å. Bonds between its remaining atoms that are broken: 3 W–S. New ones: 3 W–W and 1 S–S (1.93 to 2.84 Å). Its own record lists a doubt.", "r²SCAN": 1.5, "PBEsol": 1.5, "RPBE": 2.6}]}, {"quantity": "the projectile's greatest depth beneath the host's highest atom, in Å", "methods_and_checks": ["Each value is from one trajectory of a neutral atom into a slab at rest, by Born–Oppenheimer dynamics in VASP in the functional that is named. It hasn't been checked against measurements."], "members": [{"member": "15 eV", "r²SCAN": -1.25}, {"member": "25 eV", "note": "Its own record lists a doubt.", "r²SCAN": -0.98}, {"member": "35 eV", "note": "Its own record lists a doubt.", "r²SCAN": -0.8}, {"member": "50 eV", "note": "Its own record lists a doubt.", "r²SCAN": -0.63, "PBEsol": -0.61, "RPBE": -0.66}]}, {"quantity": "the greatest kinetic energy of any of the slab's atoms, in eV", "methods_and_checks": ["Each value is from one trajectory of a neutral atom into a slab at rest, by Born–Oppenheimer dynamics in VASP in the functional that is named. It hasn't been checked against measurements."], "members": [{"member": "15 eV", "r²SCAN": 5.25}, {"member": "25 eV", "note": "Its own record lists a doubt.", "r²SCAN": 11.06}, {"member": "35 eV", "note": "Its own record lists a doubt.", "r²SCAN": 18.35}, {"member": "50 eV", "note": "Its own record lists a doubt.", "r²SCAN": 32.47, "PBEsol": 32.99, "RPBE": 32.81}]}, {"quantity": "the potential energy at the step with the greatest force on the projectile, in eV", "methods_and_checks": ["Single points in VASP on structures from one r²SCAN trajectory for each member, counted from the slab at rest and the projectile far away. All the methods share those structures, and what an impact leaves is partly chance, so their agreement doesn't make a jump between members a trend. No such energy has been checked against a measurement."], "members": [{"member": "15 eV", "r²SCAN": 7.77, "r²SCAN+rVV10": 7.61, "PBEsol": 7.2, "RPBE": 8.08}, {"member": "25 eV", "note": "Its own record lists a doubt.", "r²SCAN": 12.69, "r²SCAN+rVV10": 12.52, "PBEsol": 11.97, "RPBE": 13.1, "HSE06": 12.87}, {"member": "35 eV", "note": "Its own record lists a doubt.", "r²SCAN": 17.11, "r²SCAN+rVV10": 16.93, "PBEsol": 16.31, "RPBE": 17.59}, {"member": "50 eV", "note": "Its own record lists a doubt.", "r²SCAN": 23.03, "r²SCAN+rVV10": 22.85, "PBEsol": 22.16, "RPBE": 23.5, "HSE06": 23.32}], "agreement": {"margin": 0.2, "all methods": {"on_each_member's_sign": {"agree": 4, "disagree": 0}, "on_each_pair's_order": {"agree": 6, "disagree": 0}}, "r²SCAN+rVV10 against r²SCAN": {"on_each_member's_sign": {"agree": 4, "disagree": 0}, "on_each_pair's_order": {"agree": 6, "disagree": 0}, "mean_difference": -0.172, "mean_absolute_difference_as_percent_of_the_mean_size": 1.1, "mean_absolute_difference_in_changes_between_members_as_percent_of_their_mean_size": 0.1}, "PBEsol against r²SCAN": {"on_each_member's_sign": {"agree": 4, "disagree": 0}, "on_each_pair's_order": {"agree": 6, "disagree": 0}, "mean_difference": -0.74, "mean_absolute_difference_as_percent_of_the_mean_size": 4.9, "mean_absolute_difference_in_changes_between_members_as_percent_of_their_mean_size": 2.0}, "RPBE against r²SCAN": {"on_each_member's_sign": {"agree": 4, "disagree": 0}, "on_each_pair's_order": {"agree": 6, "disagree": 0}, "mean_difference": 0.417, "mean_absolute_difference_as_percent_of_the_mean_size": 2.8, "mean_absolute_difference_in_changes_between_members_as_percent_of_their_mean_size": 1.1}, "HSE06 against r²SCAN": {"on_each_member's_sign": {"agree": 2, "disagree": 0}, "on_each_pair's_order": {"agree": 1, "disagree": 0}, "mean_difference": 0.235, "mean_absolute_difference_as_percent_of_the_mean_size": 1.3, "mean_absolute_difference_in_changes_between_members_as_percent_of_their_mean_size": 1.1}}}, {"quantity": "the lasting energy of the relaxed slab and of all that left it, in eV", "methods_and_checks": ["Single points in VASP on structures from one r²SCAN trajectory for each member, counted from the slab at rest and the projectile far away. All the methods share those structures, and what an impact leaves is partly chance, so their agreement doesn't make a jump between members a trend. No such energy has been checked against a measurement. The periodic cells are small, which can change what leaves and the damage. Such cells were tested against much larger ones with Ar, on a learned potential. Where either cell lost an atom off its top, both lost as many in about 70%. The counts of broken bonds differed by 28% of their mean. Bonds are judged by distance."], "members": [{"member": "15 eV", "note": "No bond is left broken or new."}, {"member": "25 eV", "note": "One k-point couples the damage to its periodic images, so each method's value includes +0.02 eV, by which a shifted 2×2 mesh changes r²SCAN's on the same structures. Its own record lists a doubt.", "r²SCAN": 6.85, "r²SCAN+rVV10": 7.28, "PBEsol": 7.47, "RPBE": 5.53}, {"member": "35 eV", "note": "One k-point couples the damage to its periodic images, so each method's value includes +0.02 eV, by which a shifted 2×2 mesh changes r²SCAN's on the same structures. Its own record lists a doubt.", "r²SCAN": 11.69, "r²SCAN+rVV10": 12.15, "PBEsol": 12.84, "RPBE": 10.21}, {"member": "50 eV", "note": "One k-point couples the damage to its periodic images, so each method's value includes +0.02 eV, by which a shifted 2×2 mesh changes r²SCAN's on the same structures. Its own record lists a doubt.", "r²SCAN": 9.96, "r²SCAN+rVV10": 10.27, "PBEsol": 10.63, "RPBE": 8.78}], "agreement": {"margin": 0.3, "all methods": {"on_each_member's_sign": {"agree": 3, "disagree": 0}, "on_each_pair's_order": {"agree": 3, "disagree": 0}}, "r²SCAN+rVV10 against r²SCAN": {"on_each_member's_sign": {"agree": 3, "disagree": 0}, "on_each_pair's_order": {"agree": 3, "disagree": 0}, "mean_difference": 0.4, "mean_absolute_difference_as_percent_of_the_mean_size": 4.2, "mean_absolute_difference_in_changes_between_members_as_percent_of_their_mean_size": 3.1}, "PBEsol against r²SCAN": {"on_each_member's_sign": {"agree": 3, "disagree": 0}, "on_each_pair's_order": {"agree": 3, "disagree": 0}, "mean_difference": 0.813, "mean_absolute_difference_as_percent_of_the_mean_size": 8.6, "mean_absolute_difference_in_changes_between_members_as_percent_of_their_mean_size": 11.0}, "RPBE against r²SCAN": {"on_each_member's_sign": {"agree": 3, "disagree": 0}, "on_each_pair's_order": {"agree": 3, "disagree": 0}, "mean_difference": -1.33, "mean_absolute_difference_as_percent_of_the_mean_size": 14.0, "mean_absolute_difference_in_changes_between_members_as_percent_of_their_mean_size": 6.2}}}]}